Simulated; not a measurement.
{"series": "Ru in conducting borides, oxides and phosphides, between the sites", "what_changes": "the host", "about": "These values are gathered from the members' own records, and the series may have further members that aren't given here. A pair of members is compared in the methods that have both. The methods disagree on it if two put it in opposite orders, each by more than any stated margin, and it's otherwise too close to tell if one is within that margin. Signs are counted likewise. A percentage is null where the mean size is within the margin. Agreement between methods doesn't show that they're right.", "quantities": [{"quantity": "the solution energy from the guest's element, in eV", "methods_and_checks": ["Calculated in the DFT code at 0 K, at r²SCAN's structures, which began from a learned potential's search. The other methods are single points. These solution energies haven't been checked against measurements."], "members": [{"member": "TiB₂", "note": "Its own record lists a doubt.", "r²SCAN": 10.84, "PBEsol": 10.91, "RPBE": 10.45, "optB86b-vdW": 10.67}, {"member": "ZrB₂", "note": "In its lowest form the guest has taken a host atom's site, and pushed that atom out. Its own record lists a doubt.", "r²SCAN": 8.7, "PBEsol": 9.03, "RPBE": 8.49, "optB86b-vdW": 8.76}, {"member": "NbB₂", "note": "In its lowest form the guest has taken a host atom's site, and pushed that atom out. Its own record lists a doubt.", "r²SCAN": 6.55, "PBEsol": 6.89, "RPBE": 6.42, "optB86b-vdW": 6.61}, {"member": "MoP", "r²SCAN": 5.55, "PBEsol": 5.6, "RPBE": 5.27, "optB86b-vdW": 5.47}, {"member": "HfB₂", "note": "In its lowest form the guest has taken a host atom's site, and pushed that atom out. Its own record lists a doubt.", "r²SCAN": 9.58, "PBEsol": 9.8, "RPBE": 9.07, "optB86b-vdW": 9.48}, {"member": "TaB₂", "note": "In its lowest form the guest has taken a host atom's site, and pushed that atom out. Its own record lists a doubt.", "r²SCAN": 6.21, "PBEsol": 6.52, "RPBE": 5.91, "optB86b-vdW": 6.21}, {"member": "IrO₂", "r²SCAN": 4.56, "PBEsol": 5.0, "RPBE": 4.76, "optB86b-vdW": 4.79}], "agreement": {"margin": 0.05, "all methods": {"on_each_member's_sign": {"agree": 7, "disagree": 0}, "on_each_pair's_order": {"agree": 21, "disagree": 0}}, "PBEsol against r²SCAN": {"on_each_member's_sign": {"agree": 7, "disagree": 0}, "on_each_pair's_order": {"agree": 21, "disagree": 0}, "mean_difference": 0.251, "mean_absolute_difference_as_percent_of_the_mean_size": 3.4, "mean_absolute_difference_in_changes_between_members_as_percent_of_their_mean_size": 6.2}, "RPBE against r²SCAN": {"on_each_member's_sign": {"agree": 7, "disagree": 0}, "on_each_pair's_order": {"agree": 21, "disagree": 0}, "mean_difference": -0.231, "mean_absolute_difference_as_percent_of_the_mean_size": 3.9, "mean_absolute_difference_in_changes_between_members_as_percent_of_their_mean_size": 9.3}, "optB86b-vdW against r²SCAN": {"on_each_member's_sign": {"agree": 7, "disagree": 0}, "on_each_pair's_order": {"agree": 21, "disagree": 0}, "mean_difference": 0.0, "mean_absolute_difference_as_percent_of_the_mean_size": 1.3, "mean_absolute_difference_in_changes_between_members_as_percent_of_their_mean_size": 5.6}}}, {"quantity": "the migration barrier as an interstitial, along the easiest direction, in eV", "methods_and_checks": ["Calculated in the DFT code at 0 K, at r²SCAN's structures, which began from a learned potential's search. The other methods are single points. Interstitials' barriers in compounds haven't been checked against measurements."], "members": [{"member": "TiB₂", "note": "Its own record lists a doubt.", "r²SCAN": 0.34, "PBEsol": 0.28, "RPBE": 0.32, "optB86b-vdW": 0.3}, {"member": "ZrB₂", "note": "In its lowest form the guest has taken a host atom's site, and pushed that atom out. Its own record lists a doubt.", "r²SCAN": 2.42, "PBEsol": 2.2, "RPBE": 2.41, "optB86b-vdW": 2.32}, {"member": "NbB₂", "note": "In its lowest form the guest has taken a host atom's site, and pushed that atom out. Its own record lists a doubt.", "r²SCAN": 3.23, "PBEsol": 3.11, "RPBE": 3.14, "optB86b-vdW": 3.08}, {"member": "MoP", "r²SCAN": 1.49, "PBEsol": 1.61, "RPBE": 1.45, "optB86b-vdW": 1.51}, {"member": "HfB₂", "note": "In its lowest form the guest has taken a host atom's site, and pushed that atom out. Its own record lists a doubt.", "r²SCAN": 2.57, "PBEsol": 2.38, "RPBE": 2.68, "optB86b-vdW": 2.49}, {"member": "TaB₂", "note": "In its lowest form the guest has taken a host atom's site, and pushed that atom out. Its own record lists a doubt.", "r²SCAN": 4.01, "PBEsol": 3.83, "RPBE": 3.91, "optB86b-vdW": 3.79}, {"member": "IrO₂", "r²SCAN": 0.13, "PBEsol": 0.05, "RPBE": 0.08, "optB86b-vdW": 0.06}], "agreement": {"margin": 0.05, "all methods": {"on_each_member's_sign": {"agree": 6, "disagree": 0, "too_close_to_tell": 1}, "on_each_pair's_order": {"agree": 21, "disagree": 0}}, "PBEsol against r²SCAN": {"on_each_member's_sign": {"agree": 6, "disagree": 0, "too_close_to_tell": 1}, "on_each_pair's_order": {"agree": 21, "disagree": 0}, "mean_difference": -0.104, "mean_absolute_difference_as_percent_of_the_mean_size": 6.8, "mean_absolute_difference_in_changes_between_members_as_percent_of_their_mean_size": 7.5}, "RPBE against r²SCAN": {"on_each_member's_sign": {"agree": 7, "disagree": 0}, "on_each_pair's_order": {"agree": 21, "disagree": 0}, "mean_difference": -0.0286, "mean_absolute_difference_as_percent_of_the_mean_size": 3.0, "mean_absolute_difference_in_changes_between_members_as_percent_of_their_mean_size": 4.4}, "optB86b-vdW against r²SCAN": {"on_each_member's_sign": {"agree": 7, "disagree": 0}, "on_each_pair's_order": {"agree": 21, "disagree": 0}, "mean_difference": -0.0914, "mean_absolute_difference_as_percent_of_the_mean_size": 4.8, "mean_absolute_difference_in_changes_between_members_as_percent_of_their_mean_size": 5.2}}}]}